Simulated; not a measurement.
{"series": "Adsorption of the hydrides of Si, P, S and Cl on hydroxylated monoclinic ZrO₂(001), with 7.5 bridging OH per nm²", "what_changes": "the element", "about": "These values are gathered from the members' own records, and the series may have further members that aren't given here. A pair of members is compared in the methods that have both. The methods disagree on it if two put it in opposite orders, each by more than any stated margin, and it's otherwise too close to tell if one is within that margin. Signs are counted likewise. A percentage is null where the mean size is within the margin. Agreement between methods doesn't show that they're right.", "quantities": [{"quantity": "adsorption energy, in eV", "methods_and_checks": ["Plane-wave PAW DFT, with one adsorbate in a periodic slab's cell. A learned potential proposed the poses, r²SCAN+rVV10 relaxed the best, and the other functionals took its lowest structure, which they relaxed again on metals and left as it was elsewhere, so another form may be lower in them. Each value is for the lowest structure found in which the adsorbate stays whole, counted from the clean slab and the free adsorbate, and is negative for binding. A member that reacted in every start, or in effect in its lowest structure, is missing. Reactions weren't searched for and no barrier was calculated, so a member with no remark on a lower product may be only metastable too. Members can also differ in their cell, as each one's coverage shows, and unlike surfaces in their slab's thickness and in how fully they're ended."], "members": [{"member": "SiH4", "note": "0.9 per nm²; no bond to the surface; its class is unchecked against measurements", "r²SCAN+rVV10": -0.33, "rev-vdW-DF2": -0.26, "RPBE-D3": -0.33, "HSE06-D3": -0.4, "ωB97M-V": -0.36}, {"member": "PH3", "note": "0.9 per nm²; P bonded to the surface's Zr at 2.97 Å; its class is unchecked against measurements", "r²SCAN+rVV10": -0.53, "rev-vdW-DF2": -0.44, "RPBE-D3": -0.37, "HSE06-D3": -0.6, "ωB97M-V": -0.52}, {"member": "H2S", "note": "0.9 per nm²; S bonded to the surface's Zr at 2.92 Å, hydrogen-bonded; its class is unchecked against measurements", "r²SCAN+rVV10": -0.64, "rev-vdW-DF2": -0.54, "RPBE-D3": -0.48, "HSE06-D3": -0.67, "ωB97M-V": -0.6}, {"member": "HCl", "note": "0.9 per nm²; Cl bonded to the surface's Zr at 3.15 Å, hydrogen-bonded; the search also met a lower product of a reaction, at -1.54 eV in r²SCAN+rVV10; its class is unchecked against measurements", "r²SCAN+rVV10": -0.42, "rev-vdW-DF2": -0.34, "RPBE-D3": -0.3, "HSE06-D3": -0.4, "ωB97M-V": -0.35}], "agreement": {"margin": 0.05, "all methods": {"on_each_member's_sign": {"agree": 4, "disagree": 0}, "on_each_pair's_order": {"agree": 4, "disagree": 0, "too_close_to_tell": 2}}, "rev-vdW-DF2 against r²SCAN+rVV10": {"on_each_member's_sign": {"agree": 4, "disagree": 0}, "on_each_pair's_order": {"agree": 6, "disagree": 0}, "mean_difference": 0.085, "mean_absolute_difference_as_percent_of_the_mean_size": 17.7, "mean_absolute_difference_in_changes_between_members_as_percent_of_their_mean_size": 9.6}, "RPBE-D3 against r²SCAN+rVV10": {"on_each_member's_sign": {"agree": 4, "disagree": 0}, "on_each_pair's_order": {"agree": 4, "disagree": 0, "too_close_to_tell": 2}, "mean_difference": 0.11, "mean_absolute_difference_as_percent_of_the_mean_size": 22.9, "mean_absolute_difference_in_changes_between_members_as_percent_of_their_mean_size": 50.0}, "HSE06-D3 against r²SCAN+rVV10": {"on_each_member's_sign": {"agree": 4, "disagree": 0}, "on_each_pair's_order": {"agree": 5, "disagree": 0, "too_close_to_tell": 1}, "mean_difference": -0.0375, "mean_absolute_difference_as_percent_of_the_mean_size": 9.9, "mean_absolute_difference_in_changes_between_members_as_percent_of_their_mean_size": 29.8}, "ωB97M-V against r²SCAN+rVV10": {"on_each_member's_sign": {"agree": 4, "disagree": 0}, "on_each_pair's_order": {"agree": 5, "disagree": 0, "too_close_to_tell": 1}, "mean_difference": 0.0225, "mean_absolute_difference_as_percent_of_the_mean_size": 7.8, "mean_absolute_difference_in_changes_between_members_as_percent_of_their_mean_size": 31.7}}}]}